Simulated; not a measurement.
{"material": "F-43m InP(110) on Cmc2₁ BaZnF₄(010)", "family": "junctions of semiconductors and insulators", "design": {"substrate": "BaZnF4", "film": "InP", "fit": 1}, "method": "One abrupt interface between two stoichiometric slabs in vacuum, at 0 K, with the film strained to the substrate. Indices are on the axes of each space group's standard setting. Each crystal was relaxed beforehand in r²SCAN+rVV10 in VASP. The learned potential PET-MAD ranked its faces and endings, and with D3 chose the arrangement, and but for magnetic metals and some other magnets set the film's thinning and inner displacements and each slab's far face, which DFT holds as they are. r²SCAN+rVV10 in our DFT code (PAW, 480 eV, dipole correction) relaxed up to 6 Å on each side of the interface, and the same atoms of each slab alone, for up to three pairs of endings. The values are those of the pair with the highest work of separation less the cost of its two cuts, which is the potential's less what the bare slabs gain in DFT. Band edges are those of the unstrained bulk crystals in HSE06, plus any spin–orbit shift from r²SCAN in VASP, lined up by the atoms' potentials in each slab's middle, and followed to the interface along any field there.", "check_against_measurements": {"summary": "The valence offsets were compared with published measurements on 103 pairs, whatever face was measured, and the conduction offsets on 40, many of them derived from measured gaps. They were 0.91 and 0.93 eV off (root mean square). Half of the valence offsets were within 0.38 eV, but 19 missed by over 1 eV, and the worst by 3.9 eV. Sorted afterwards, those with a face that is said to be made neutral by a partly filled plane, or with a warning of a field, did no better than predicting no change, and those with a gap of over 6 eV were about 1.2 eV off. The work and the dipole are unchecked. About a fifth of the library was added after this comparison: most of its magnets, ordered alloys and semimetals, every crystal of over 24 atoms, and those with Pr, Nd or a noble gas.", "properties": {"valence offset": {"bar": "missed, with a mean error in a change of 0.92 eV, against a bar of 0.35 and 1.76 for predicting no change", "least_change_taken_as_resolved": "0.95 eV"}, "conduction offset": {"bar": "missed, with a mean error in a change of 0.70 eV, against a bar of 0.35 and 1.42 for predicting no change", "least_change_taken_as_resolved": "0.95 eV"}}}, "known_limit": "Our DFT code often warns that a k-mesh, which is shifted off Γ, lacks the crystal's symmetry. For 107 bulk crystals with that warning, the HSE06 gaps were within 0.1 eV of VASP's. Its effect on the slabs is untested.", "warnings": ["Nothing tests how far the two crystals would react in time, or whether this interface could be grown. Other faces, endings or oxygen contents can give very different values."], "substrate": {"formula": "BaZnF4", "space_group": "Cmc2_1", "lattice_lengths_A": [4.213, 14.326, 5.765], "face": "(010)", "cells_in_the_ending": 1, "outer_planes_before_relaxing": "F, F at 0.4 Å, Ba at 0.8 Å, ZnF at 1.7 Å", "on_the_relaxed_bare_face": "each element's outermost atom lies at a depth of 0.0 Å for F, 0.9 Å for Ba and 1.4 Å for Zn", "hse06_gap_eV": 7.17, "r2scan_rvv10_gap_without_spin_orbit_coupling_eV": 5.39, "spin_orbit_coupling_included": true, "bare_ionisation_energy_eV": 9.11, "bare_electron_affinity_eV": 1.95}, "film": {"formula": "InP", "space_group": "F-43m", "lattice_lengths_A": [5.886, 5.886, 5.886], "face": "(110)", "cells_in_the_ending": 1, "outer_planes_before_relaxing": "InP, InP at 2.1 Å", "on_the_relaxed_bare_face": "each element's outermost atom lies at a depth of 0.0 Å for P and 0.7 Å for In", "note": "The lattice lengths are the unstrained crystal's, and the bare levels the strained film's.", "hse06_gap_eV": 1.38, "r2scan_rvv10_gap_without_spin_orbit_coupling_eV": 1.06, "spin_orbit_coupling_included": true, "bare_ionisation_energy_eV": 5.6, "bare_electron_affinity_eV": 4.22}, "fit": "1 cell of InP(110) on 1 of BaZnF₄(010), with [1-10] along [100], in 24.3 Å² and 58 atoms; the film is strained by +1.2% and −2.1% in the plane and +0.7% along its normal", "values": {"valence_offset_eV": 4.6, "conduction_offset_eV": -1.18, "work_of_separation_J_per_m2": 0.7, "shortest_distance_across_A": 2.33, "interface_dipole_eV": 1.09, "alignment": "straddling (type I), with the lower conduction edge in InP and the higher valence edge in InP"}, "standard_errors": {}, "definitions": {"valence_offset_eV": "The film's valence edge less the substrate's.", "conduction_offset_eV": "The film's conduction edge less the substrate's.", "work_of_separation_J_per_m2": "The energy to part the interface into two relaxed slabs, with the film still strained.", "shortest_distance_across_A": "The shortest distance between an atom of the substrate and one of the film.", "interface_dipole_eV": "How far joining raises the film's levels against the substrate's, from where a common vacuum level puts them."}, "search": ["the learned potential PET-MAD, with D3's dispersion, relaxed 32 placings, and has a work of separation of 0.74 J/m² for this one", "BaZnF₄ ends, before relaxing and in one cell of its face, in F, F at 0.4 Å, Ba at 0.8 Å, ZnF at 1.7 Å", "InP ends, before relaxing and in one cell of its face, in InP, InP at 2.1 Å"], "other_endings": [], "bonding": "shortest distance across 2.33 Å (In–F, the film's atom first); contacts within 1.17 times their covalent radii and 0.7 Å of both atoms' shortest: In–F 4.1 per nm² at 2.33 Å, P–Ba 4.1 per nm² at 3.29 Å", "structure": {"cell_A": [[4.213, 0.0, 0.0], [0.0, 5.765, 0.0], [0.0, 0.0, 57.6]], "symbols": "F F Ba Zn F F F F Zn Ba F F F F Ba Zn F F F F Zn Ba F F F F Ba Zn F F F F Zn Ba F F In P In P In P In P In P In P In P In P In P In P In P", "substrate_atoms": 36, "positions_from_the_learned_potential_A": [[2.1, 4.34, 7.23], [2.11, 1.53, 7.66], [4.21, 2.94, 8.17], [2.11, 5.64, 8.67], [0.0, 5.59, 8.92], [2.11, 3.82, 9.76], [2.11, 0.86, 10.42], [0.0, 2.65, 11.16], [2.11, 2.68, 11.35], [4.21, 5.75, 12.13], [2.11, 4.24, 12.52], [2.11, 1.48, 12.93], [0.0, 4.36, 14.36], [4.21, 1.35, 14.76], [2.11, 2.87, 15.15], [4.21, 5.56, 15.94], [2.11, 5.52, 16.11], [4.21, 3.7, 16.82], [0.0, 0.81, 17.62], [2.11, 2.64, 18.33], [0.0, 2.67, 18.5], [2.11, 5.75, 19.3], [4.21, 4.24, 19.69], [4.21, 1.48, 20.09], [2.11, 4.36, 21.52], [2.11, 1.35, 21.92], [4.21, 2.89, 22.26], [2.1, 5.57, 23.1], [4.21, 5.54, 23.34], [2.11, 3.72, 23.98], [2.1, 0.9, 24.79], [4.21, 2.63, 25.57], [2.1, 2.71, 25.7], [4.21, 5.75, 26.32], [2.1, 4.38, 26.63], [2.1, 1.55, 27.42], [2.09, 2.78, 49.72], [4.2, 3.99, 50.37], [4.2, 5.26, 48.13], [2.09, 0.92, 48.03], [2.09, 2.38, 45.92], [4.2, 3.83, 45.98], [4.19, 5.24, 43.87], [2.09, 0.91, 43.87], [2.09, 2.36, 41.77], [4.19, 3.8, 41.77], [4.19, 5.24, 39.67], [2.09, 0.91, 39.67], [2.09, 2.36, 37.58], [4.19, 3.8, 37.58], [4.19, 5.24, 35.48], [2.09, 0.91, 35.48], [2.09, 2.36, 33.37], [4.2, 3.8, 33.4], [4.2, 5.23, 31.28], [2.1, 0.9, 31.29], [2.1, 2.62, 29.41], [4.21, 3.93, 29.13]], "relaxed_positions_A": [[2.1, 4.34, 7.23], [2.11, 1.53, 7.66], [4.21, 2.94, 8.17], [2.11, 5.64, 8.67], [0.0, 5.59, 8.92], [2.11, 3.82, 9.76], [2.11, 0.86, 10.42], [0.0, 2.65, 11.16], [2.11, 2.68, 11.35], [4.21, 5.75, 12.13], [2.11, 4.24, 12.52], [2.11, 1.48, 12.93], [0.0, 4.36, 14.36], [4.21, 1.35, 14.76], [2.11, 2.87, 15.15], [4.21, 5.56, 15.94], [2.11, 5.52, 16.11], [4.21, 3.7, 16.82], [0.0, 0.81, 17.62], [2.11, 2.64, 18.33], [0.0, 2.67, 18.5], [2.11, 5.75, 19.3], [4.21, 4.24, 19.69], [4.21, 1.48, 20.09], [2.11, 4.36, 21.52], [2.11, 1.35, 21.92], [4.21, 2.88, 22.31], [2.1, 5.56, 23.11], [4.21, 5.54, 23.3], [2.11, 3.71, 23.96], [2.1, 0.91, 24.77], [4.21, 2.65, 25.5], [2.1, 2.72, 25.7], [4.21, 5.79, 26.36], [2.1, 4.41, 26.58], [2.1, 1.55, 27.37], [2.1, 2.76, 49.72], [4.21, 3.97, 50.36], [4.21, 5.24, 48.12], [2.1, 0.9, 48.03], [2.1, 2.36, 45.92], [4.21, 3.81, 45.98], [4.2, 5.22, 43.86], [2.1, 0.89, 43.86], [2.1, 2.34, 41.76], [4.2, 3.77, 41.76], [4.2, 5.22, 39.67], [2.1, 0.89, 39.67], [2.1, 2.34, 37.57], [4.2, 3.77, 37.57], [4.2, 5.22, 35.48], [2.1, 0.89, 35.48], [2.1, 2.34, 33.39], [4.2, 3.79, 33.37], [4.21, 5.22, 31.26], [2.1, 0.9, 31.28], [2.1, 2.63, 29.44], [4.21, 3.93, 29.07]], "largest_force_eV_per_A": 0.057}, "run_times": ["structure search with the learned potential PET-MAD and D3 (58 atoms): 115 s on 16 vCPUs (AMD EPYC).", "r²SCAN+rVV10 potentials and edges of a bulk crystal in our DFT code, 2 runs (2 to 12 atoms): 6 to 13 s each on 16 vCPUs (AMD EPYC, Intel Xeon).", "HSE06 band edges of a bulk crystal in our DFT code, 2 runs (2 to 12 atoms): 19 to 31 s each on 16 vCPUs (Intel Xeon).", "r²SCAN+rVV10 relaxation of a slab in our DFT code, 3 runs (22 to 58 atoms): 18 to 154 s each on 16 vCPUs (AMD EPYC).", "r²SCAN+rVV10 single point of a slab in our DFT code, 3 runs (22 to 58 atoms): 11 to 41 s each on 16 vCPUs (AMD EPYC)."]}